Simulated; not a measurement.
{"formula": "La2Rh12Si7", "space_group": "P-6", "property": "plasma frequency and Fermi velocity", "method": {"name": "r²SCAN", "program": "The DFT code and BoltzTraP2 26.3.1", "known_error": "In our tests on 28 metals, its plasma frequencies missed the measured ones by 13% in the median and were mostly too high, most of all in the magnets Fe and FeSn, at 1.7 and 2.6 times the measured."}, "notes": ["BoltzTraP2 interpolated the bands from 234 irreducible k-points. The sums over the Fermi surface are at 300 K, without spin–orbit coupling. The plasma frequency is Drude's, unscreened. All electrons are taken to have one mean free path λ, which isn't calculated. Correlations that make electrons heavier are left out."], "values": {"plasma_frequency_eV": 2.22, "rms_fermi_velocity_1e5_m_per_s": 3.01, "resistivity_times_mean_free_path_1e-16_ohm_m2": 34.1, "lowest_plasma_frequency_eV": 1.68, "highest_plasma_frequency_eV": 3.01, "resistivity_times_mean_free_path_along_best_axis_1e-16_ohm_m2": 20.4, "resistivity_times_mean_free_path_along_worst_axis_1e-16_ohm_m2": 51.2}, "structure": {"cell": {"a": 9.758, "c": 3.86}, "sites": [["La", "1a", 0, 0, 0], ["La", "1d", "1/3", "2/3", 0.5], ["Rh", "3j", 0.1094, 0.3986, 0], ["Rh", "3j", 0.3956, 0.2082, 0], ["Rh", "3k", 0.0483, 0.7731, 0.5], ["Rh", "3k", 0.5351, 0.0892, 0.5], ["Si", "1e", "2/3", "1/3", 0], ["Si", "3j", 0.0591, 0.6214, 0], ["Si", "3k", 0.2736, 0.0403, 0.5]], "relaxed_in": "r²SCAN", "starting_structure": "a guess, made by putting other elements into another crystal's structure, and relaxing or resizing it with learned potentials"}, "ground_state": {"method": "r²SCAN", "program": "dft", "energy_above_hull_meV_per_atom": 0, "magnetic_order": "none"}, "notes_on_the_results": {"notes": ["The plasma frequency is 1.68 eV in the ab plane and 3.01 along c, with a root mean square of 2.22. On their own k-mesh, these sums have 0.32 states per eV and atom at the Fermi level.", "The resistivity times λ is 51.2 × 10⁻¹⁶ Ω m² in the ab plane and 20.4 along c, with a harmonic mean of 34.1."]}, "run_times": {"this_property": ["r²SCAN single point with band energies, 5 runs (21 atoms, 160 k-points): from 16 s (bands at 35 k-points) to 2.4 min (bands at 320 k-points) on 16 vCPUs, summing to 6.1 min.", "BoltzTraP2, band interpolation and Boltzmann transport, 3 runs (21 atoms, 8 bands): from 4 s (35 irreducible k-points) to 5 s (234 irreducible k-points) on 4 vCPUs (AMD EPYC), summing to 14 s.", "Together these used 98 vCPU-minutes."]}}